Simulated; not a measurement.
{"property": "local vibrational modes of a defect", "host": "β-Si₃N₄", "formula": "Si3N4", "defect": "C on a site of Si paired with Ti on a site of Si", "symbol": "C_Si–Ti_Si", "charge": "+1", "space_group_of_the_host": "P6_3/m", "series": ["Local modes of C on a site of Si paired with another defect, in β-Si₃N₄", "Local modes of C_Si–Ti_Si in β-Si₃N₄, by charge", "Local modes of C_Si–Ti_Si(+1) across hosts"], "method": "Every value is calculated by DFT, and not measured, in the plane-wave PAW program VASP 6.6.1, and is in the meta-GGA r²SCAN unless it's under another method's name. The cell has 84 sites, on the lattice of r²SCAN in our DFT code, with one mean-value k-point, a cutoff of 500 eV and the PAW files C_GW_new, N_GW_new, Si and Ti_sv_GW. Its charge has a uniform background, and its forces no correction for that. Each run began with a rough one in PBEsol, from neutral atoms, whose mismatch in charge can set off a BRMIX warning there. The form and spin that it starts from were the lowest at this charge in HSE06, in a search of many sites, shapes and spins in our DFT code, on an earlier build, in which this charge is stable for some Fermi levels. That leaves out states whose carrier spreads into the host's bands. Such a search misses a lower form in about 4% of cases. r²SCAN relaxed that start, and moved the light atom (C#1) by ±0.02 Å along three axes. The other force constants began as the perfect supercell's in r²SCAN, with guessed springs for new bonds. Those that a local mode needs were then calculated, by further moves along it, until at least 95% of it lay along calculated moves. That analysis is by our own code. To compare methods, the screened hybrid HSE06 and the GGAs PBEsol and RPBE were each set to relax the defect in that cell, and to move it there along the highest of those modes, up to three (only the highest of a degenerate set), allowing for a small change in their shape. All keep that one lattice. Each method's own would change its values. There is no dispersion term, spin–orbit coupling, temperature or zero-point expansion of the lattice.", "lab_check": "For modes of heavier atoms, r²SCAN passed a check against 45 measured lines in semiconductors, with none in an oxide. It found no mode for one. Its harmonic values of the rest were 2.0% off on average and 9% at worst, and its changes between defects in one host were 8% off, with the right sign in 269 of the 270 that were over 3%. HSE06 was about 2% off, and PBEsol and RPBE 3 to 4% too low. Over both H and heavier atoms, 45 isotope shifts were 4.6% off. Most of the measured lines were read in abstracts, reviews and tables, and no mode in a gap of the host's bands was among them.", "known_error": "In 95 defects in oxides, nitrides and other crystals with wide gaps, a cell of about twice this size changed local modes by 0.5% on average and 2.6% at most, but for one that relaxed otherwise. A 2×2×2 k-mesh changed those of about 120 defects by 0.2% on average and 3% at most. Harder PAW files at 950 eV changed 115 defects' modes by 0.5% on average and 7% at most. Moving every atom changed three defects' by at most 0.2%. A mode near a band's edge can count as local in one cell and not in another, and one can be missed if it's weakly localised, above all in a gap, or if it lies mostly on a displaced neighbour. Under 1,000 cm⁻¹ HSE06's values, which come from its forces, are now and then rough. ", "definitions": "A local mode here lies outside the perfect crystal's phonon bands (over 1% above their top, or in a gap and 2.5% clear of them), and has at least 30% of its kinetic energy on the light atoms and their neighbours. The defect's other atoms may have modes of their own, which are given apart, and only where they were calculated and lie over 2% above the bands. The point group is that of the atoms within about 3 Å of the defect, to 0.05 Å. Modes that it makes degenerate are given as one, at their mean, since the cell's shape and its k-points can split them, and can lower the point group too. Wavenumbers are harmonic unless they're called anharmonic, and are for each element's commonest isotope. Whether a mode shows in infrared absorption or Raman scattering isn't calculated. A light atom's force constants and own wavenumbers are with every other atom held, along its three principal axes, and aren't lines of a spectrum. Its quartiles are those of the wavenumbers among which its kinetic energy along that axis is shared once all atoms move. Inside the host's bands these are rough, since they rest mostly on the perfect crystal's force constants, and are no sharp lines. A small v is a vacancy.", "structure_in_r²SCAN": {"shape": "One C lies 0.74 Å from a 4-fold site of Si, with 3 N at 1.36 to 1.39 Å. One Ti lies on a 4-fold site of Si, with 4 N at 1.86 to 1.97 Å. Those two atoms are 2.97 Å apart.", "point_group": "C1", "atoms_Å": {"C#1": "0.000 0.000 0.000", "N#2": "0.305 0.639 -1.161", "N#3": "-0.765 -1.157 -0.053", "N#4": "0.367 0.559 1.218", "Ti#5": "0.672 -0.249 -2.881", "N#6": "2.123 -1.476 -0.107"}, "largest_force_left_eV/Å": 0.006}, "electrons_in_r²SCAN": {"net_spin_μB": 1, "moments_in_the_atoms'_spheres_μB": {"N#6": 0.56}, "least_gap_within_one_spin_at_the_k_point_eV": 1.48, "energies_of_other_net_spins_above_it_unrelaxed_eV": {"3 μB": 3.07}}, "top_of_the_host's_phonon_bands_in_r²SCAN": "1121 cm⁻¹, from the force constants of a perfect cell of 168 sites. Those lack the long-range field of the longest longitudinal optical waves, which may lie higher, or in a gap. Without that field a gap among the optical bands can also close, and a mode in it then isn't listed.", "local_modes": [{"r²SCAN_wavenumber_cm⁻¹": 1306, "degeneracy": 1, "lies": "16% above the host's phonon bands", "motion": "It mainly stretches N#2–C#1.", "shares_of_its_kinetic_energy": {"C#1": 0.64, "N#2": 0.23, "N#4": 0.03, "N#3": 0.03}, "moves_for_a_longest_of_1": {"C#1": "-0.24 -0.51 0.82", "N#2": "0.11 0.31 -0.44", "N#3": "0.09 0.13 -0.13", "N#4": "-0.01 0.09 -0.19"}, "changes_of_bonds_with_those_moves": {"C#1–N#2": 1.55, "C#1–N#3": -0.68, "C#1–N#4": -0.58}, "direction_of_C#1's_move": "35° from the c axis", "isotopes_in_r²SCAN": [{"change": "¹³C in place of ¹²C at C#1", "wavenumber_cm⁻¹": 1274, "shift_cm⁻¹": -32.1}, {"change": "¹⁵N in place of ¹⁴N at N#2", "wavenumber_cm⁻¹": 1296, "shift_cm⁻¹": -9.4}], "by_method_cm⁻¹": {"r²SCAN": 1306, "HSE06": 1331, "PBEsol": 1312, "RPBE": 1308}, "methods'_range_as_%_of_their_mean": 1.9}, {"r²SCAN_wavenumber_cm⁻¹": 1267, "degeneracy": 1, "lies": "13% above the host's phonon bands", "shares_of_its_kinetic_energy": {"C#1": 0.62, "N#3": 0.14, "N#4": 0.11}, "moves_for_a_longest_of_1": {"C#1": "0.42 0.72 0.56", "N#2": "-0.01 -0.09 -0.13", "N#3": "-0.26 -0.35 -0.10", "N#4": "-0.12 -0.22 -0.30"}, "changes_of_bonds_with_those_moves": {"C#1–N#2": 0.11, "C#1–N#3": 1.29, "C#1–N#4": -1.27}, "direction_of_C#1's_move": "56° from the c axis", "isotopes_in_r²SCAN": [{"change": "¹³C in place of ¹²C at C#1", "wavenumber_cm⁻¹": 1237, "shift_cm⁻¹": -30.2}], "by_method_cm⁻¹": {"r²SCAN": 1267, "HSE06": 1301, "PBEsol": 1274, "RPBE": 1267}, "methods'_range_as_%_of_their_mean": 2.7}], "light_atoms_in_r²SCAN": [{"atom": "C#1", "neighbours_Å": {"N#2": 1.36, "N#3": 1.388, "N#4": 1.389}, "principal_axes": [{"axis": "-0.26 -0.55 0.79", "force_constant_eV/Å²": 54.8, "own_wavenumber_cm⁻¹": 1114, "quartiles_cm⁻¹": [690, 1310, 1310]}, {"axis": "0.40 0.68 0.61", "force_constant_eV/Å²": 51.5, "own_wavenumber_cm⁻¹": 1080, "quartiles_cm⁻¹": [670, 1270, 1270]}, {"axis": "0.88 -0.48 -0.04", "force_constant_eV/Å²": 17.1, "own_wavenumber_cm⁻¹": 622, "quartiles_cm⁻¹": [450, 670, 710]}]}], "bonds_by_method_Å": {"mean from C#1 to N#2, N#3 and N#4": {"r²SCAN": 1.379, "HSE06": 1.375, "PBEsol": 1.379, "RPBE": 1.381}}, "host_crystal": {"primitive_cell_Å": ["0.0000 0.0000 -2.9061", "3.8027 -6.5865 0.0000", "-7.6055 0.0000 0.0000"], "supercell_matrices": {"84 sites": [[2, 1, 0], [2, -1, -1], [-2, 0, -1]]}}, "run_times": ["r²SCAN relaxation, force constants and local modes, in VASP, in the small cell (84 atoms): 2,818 s on 16 vCPUs (Intel Xeon).", "HSE06 relaxation and displacements, in VASP, in the small cell (84 atoms): 2,127 s on 32 vCPUs (Intel Xeon).", "PBEsol relaxation and displacements, in VASP, in the small cell (84 atoms): 739 s on 16 vCPUs (AMD EPYC).", "RPBE relaxation and displacements, in VASP, in the small cell (84 atoms): 620 s on 16 vCPUs (Intel Xeon).", "r²SCAN single point at another spin, in VASP, in the small cell (84 atoms): 279 s on 16 vCPUs (Intel Xeon)."]}